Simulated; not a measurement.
{"series": "A free film of θ (C2/m) Al2O3 with (001) faces, 6 layers of cations thick, in a 2×1 cell, at its crystal's own lattice, with n × (HF taken up) on each face of the cell", "what_changes": "the number n", "about": "These values are gathered from the members' own records, and the series may have further members that aren't given here. A pair of members is compared in the methods that have both. The methods disagree on it if two put it in opposite orders, each by more than any stated margin, and it's otherwise too close to tell if one is within that margin. Signs are counted likewise. A percentage is null where the mean size is within the margin. Agreement between methods doesn't show that they're right.", "quantities": [{"quantity": "the mean surface energy of its two faces, against free HF at 0 K, in J/m²", "methods_and_checks": ["Single points, in VASP unless another code is named, on r²SCAN+rVV10 structures that the learned potential PET-MAD searched, at 0 K with static nuclei. One-shot HSE06 is HSE06's energy and levels on r²SCAN+rVV10's orbitals, without self-consistency. It hasn't been checked against measurements. A search with twice the effort, from another seed, found a lower form, by over 0.02 J/m², in 3 of 34 films with an ending or moved ions that keep their phase. The largest gain was 0.09 J/m², or 8% of their mean surface energy. The records give the forms so found, but a film with no such start may have missed as much."], "members": [{"member": "n = 2", "note": "It lies on another cut of the crystal than the one that breaks the fewest bonds, on which it ended higher or left its phase. Like films may lie on either cut, and a difference between them can be mainly due to that.", "r²SCAN+rVV10": -0.697, "r²SCAN": -0.806, "PBEsol": -0.705, "LDA": -0.857, "one-shot HSE06": -0.738}, {"member": "n = 3", "note": "It lies on another cut of the crystal than the one that breaks the fewest bonds, on which it ended higher or left its phase. Like films may lie on either cut, and a difference between them can be mainly due to that. Some of its molecules are on no cation, and its levels depend on how those are turned, so they aren't compared.", "r²SCAN+rVV10": -1.136, "r²SCAN": -1.219, "PBEsol": -1.078, "LDA": -1.309, "one-shot HSE06": -1.099}], "agreement": {"margin": 0.02, "all methods": {"on_each_member's_sign": {"agree": 2, "disagree": 0}, "on_each_pair's_order": {"agree": 1, "disagree": 0}}, "r²SCAN against r²SCAN+rVV10": {"on_each_member's_sign": {"agree": 2, "disagree": 0}, "on_each_pair's_order": {"agree": 1, "disagree": 0}, "mean_difference": -0.096, "mean_absolute_difference_as_percent_of_the_mean_size": 10.5, "mean_absolute_difference_in_changes_between_members_as_percent_of_their_mean_size": 5.9}, "PBEsol against r²SCAN+rVV10": {"on_each_member's_sign": {"agree": 2, "disagree": 0}, "on_each_pair's_order": {"agree": 1, "disagree": 0}, "mean_difference": 0.025, "mean_absolute_difference_as_percent_of_the_mean_size": 3.6, "mean_absolute_difference_in_changes_between_members_as_percent_of_their_mean_size": 15.0}, "LDA against r²SCAN+rVV10": {"on_each_member's_sign": {"agree": 2, "disagree": 0}, "on_each_pair's_order": {"agree": 1, "disagree": 0}, "mean_difference": -0.167, "mean_absolute_difference_as_percent_of_the_mean_size": 18.2, "mean_absolute_difference_in_changes_between_members_as_percent_of_their_mean_size": 3.0}, "one-shot HSE06 against r²SCAN+rVV10": {"on_each_member's_sign": {"agree": 2, "disagree": 0}, "on_each_pair's_order": {"agree": 1, "disagree": 0}, "mean_difference": -0.002, "mean_absolute_difference_as_percent_of_the_mean_size": 4.3, "mean_absolute_difference_in_changes_between_members_as_percent_of_their_mean_size": 17.8}}}, {"quantity": "the film's energy over the compound's usual crystal, against free HF at 0 K, in meV per cation", "methods_and_checks": ["Single points, in VASP unless another code is named, on r²SCAN+rVV10 structures that the learned potential PET-MAD searched, at 0 K with static nuclei. One-shot HSE06 is HSE06's energy and levels on r²SCAN+rVV10's orbitals, without self-consistency. It hasn't been checked against measurements. A search with twice the effort, from another seed, found a lower form, by over 0.02 J/m², in 3 of 34 films with an ending or moved ions that keep their phase. The largest gain was 0.09 J/m², or 8% of their mean surface energy. The records give the forms so found, but a film with no such start may have missed as much."], "members": [{"member": "n = 2", "note": "It lies on another cut of the crystal than the one that breaks the fewest bonds, on which it ended higher or left its phase. Like films may lie on either cut, and a difference between them can be mainly due to that.", "r²SCAN+rVV10": -46.9, "r²SCAN": -88.7, "PBEsol": -30.6, "LDA": -24.5, "one-shot HSE06": -86.0}, {"member": "n = 3", "note": "It lies on another cut of the crystal than the one that breaks the fewest bonds, on which it ended higher or left its phase. Like films may lie on either cut, and a difference between them can be mainly due to that. Some of its molecules are on no cation, and its levels depend on how those are turned, so they aren't compared.", "r²SCAN+rVV10": -125.0, "r²SCAN": -162.1, "PBEsol": -96.9, "LDA": -105.0, "one-shot HSE06": -150.2}], "agreement": {"margin": 3.0, "all methods": {"on_each_member's_sign": {"agree": 2, "disagree": 0}, "on_each_pair's_order": {"agree": 1, "disagree": 0}}, "r²SCAN against r²SCAN+rVV10": {"on_each_member's_sign": {"agree": 2, "disagree": 0}, "on_each_pair's_order": {"agree": 1, "disagree": 0}, "mean_difference": -39.5, "mean_absolute_difference_as_percent_of_the_mean_size": 45.9, "mean_absolute_difference_in_changes_between_members_as_percent_of_their_mean_size": 6.0}, "PBEsol against r²SCAN+rVV10": {"on_each_member's_sign": {"agree": 2, "disagree": 0}, "on_each_pair's_order": {"agree": 1, "disagree": 0}, "mean_difference": 22.2, "mean_absolute_difference_as_percent_of_the_mean_size": 25.8, "mean_absolute_difference_in_changes_between_members_as_percent_of_their_mean_size": 15.1}, "LDA against r²SCAN+rVV10": {"on_each_member's_sign": {"agree": 2, "disagree": 0}, "on_each_pair's_order": {"agree": 1, "disagree": 0}, "mean_difference": 21.2, "mean_absolute_difference_as_percent_of_the_mean_size": 24.7, "mean_absolute_difference_in_changes_between_members_as_percent_of_their_mean_size": 3.1}, "one-shot HSE06 against r²SCAN+rVV10": {"on_each_member's_sign": {"agree": 2, "disagree": 0}, "on_each_pair's_order": {"agree": 1, "disagree": 0}, "mean_difference": -32.1, "mean_absolute_difference_as_percent_of_the_mean_size": 37.4, "mean_absolute_difference_in_changes_between_members_as_percent_of_their_mean_size": 17.8}}}, {"quantity": "the energy of the change from the bare film, against free HF at 0 K, in eV for each (HF taken up)", "methods_and_checks": ["Single points, in VASP unless another code is named, on r²SCAN+rVV10 structures that the learned potential PET-MAD searched, at 0 K with static nuclei. One-shot HSE06 is HSE06's energy and levels on r²SCAN+rVV10's orbitals, without self-consistency. It hasn't been checked against measurements. A search with twice the effort, from another seed, found a lower form, by over 0.02 J/m², in 3 of 34 films with an ending or moved ions that keep their phase. The largest gain was 0.09 J/m², or 8% of their mean surface energy. The records give the forms so found, but a film with no such start may have missed as much."], "members": [{"member": "n = 2", "note": "It lies on another cut of the crystal than the one that breaks the fewest bonds, on which it ended higher or left its phase. Like films may lie on either cut, and a difference between them can be mainly due to that.", "r²SCAN+rVV10": -2.838, "r²SCAN": -2.725, "PBEsol": -2.575, "LDA": -2.946, "one-shot HSE06": -2.499}, {"member": "n = 3", "note": "It lies on another cut of the crystal than the one that breaks the fewest bonds, on which it ended higher or left its phase. Like films may lie on either cut, and a difference between them can be mainly due to that. Some of its molecules are on no cation, and its levels depend on how those are turned, so they aren't compared.", "r²SCAN+rVV10": -2.204, "r²SCAN": -2.11, "PBEsol": -1.982, "LDA": -2.286, "one-shot HSE06": -1.922}], "agreement": {"margin": 0.03, "all methods": {"on_each_member's_sign": {"agree": 2, "disagree": 0}, "on_each_pair's_order": {"agree": 1, "disagree": 0}}, "r²SCAN against r²SCAN+rVV10": {"on_each_member's_sign": {"agree": 2, "disagree": 0}, "on_each_pair's_order": {"agree": 1, "disagree": 0}, "mean_difference": 0.104, "mean_absolute_difference_as_percent_of_the_mean_size": 4.1, "mean_absolute_difference_in_changes_between_members_as_percent_of_their_mean_size": 3.0}, "PBEsol against r²SCAN+rVV10": {"on_each_member's_sign": {"agree": 2, "disagree": 0}, "on_each_pair's_order": {"agree": 1, "disagree": 0}, "mean_difference": 0.243, "mean_absolute_difference_as_percent_of_the_mean_size": 9.6, "mean_absolute_difference_in_changes_between_members_as_percent_of_their_mean_size": 6.5}, "LDA against r²SCAN+rVV10": {"on_each_member's_sign": {"agree": 2, "disagree": 0}, "on_each_pair's_order": {"agree": 1, "disagree": 0}, "mean_difference": -0.095, "mean_absolute_difference_as_percent_of_the_mean_size": 3.8, "mean_absolute_difference_in_changes_between_members_as_percent_of_their_mean_size": 4.1}, "one-shot HSE06 against r²SCAN+rVV10": {"on_each_member's_sign": {"agree": 2, "disagree": 0}, "on_each_pair's_order": {"agree": 1, "disagree": 0}, "mean_difference": 0.311, "mean_absolute_difference_as_percent_of_the_mean_size": 12.3, "mean_absolute_difference_in_changes_between_members_as_percent_of_their_mean_size": 9.0}}}, {"quantity": "the mean surface stress, in N/m", "methods_and_checks": ["Single points, in VASP unless another code is named, on r²SCAN+rVV10 structures that the learned potential PET-MAD searched, at 0 K with static nuclei. One-shot HSE06 is HSE06's energy and levels on r²SCAN+rVV10's orbitals, without self-consistency. It hasn't been checked against measurements. A search with twice the effort, from another seed, found a lower form, by over 0.02 J/m², in 3 of 34 films with an ending or moved ions that keep their phase. The largest gain was 0.09 J/m², or 8% of their mean surface energy. The records give the forms so found, but a film with no such start may have missed as much."], "members": [{"member": "n = 2", "note": "It lies on another cut of the crystal than the one that breaks the fewest bonds, on which it ended higher or left its phase. Like films may lie on either cut, and a difference between them can be mainly due to that.", "r²SCAN+rVV10": -0.97}, {"member": "n = 3", "note": "It lies on another cut of the crystal than the one that breaks the fewest bonds, on which it ended higher or left its phase. Like films may lie on either cut, and a difference between them can be mainly due to that. Some of its molecules are on no cation, and its levels depend on how those are turned, so they aren't compared.", "r²SCAN+rVV10": -0.8}]}]}